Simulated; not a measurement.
{"formula": "Cs2Cu2SeS", "space_group": "Amm2", "property": "band gap", "method": {"name": "HSE06, without phonons or spin–orbit coupling, but for the values that name the coupling", "program": "dft", "known_error": "In our tests on 80 compounds of Cu or Ag, HSE06 missed the measured gap by 0.35 eV on average, and was usually too narrow."}, "structure": {"cell": {"a": 5.07, "b": 5.353, "c": 15.064}, "sites": [["Cs", "2a", 0, 0, 0], ["Cs", "2b", 0.5, 0, 0.2912], ["Cu", "4c", 0.2515, 0, 0.6381], ["Se", "2a", 0, 0, 0.7624], ["S", "2b", 0.5, 0, 0.5231]], "relaxed_in": "r²SCAN+rVV10", "starting_structure": "a guess, made by putting other elements into another crystal's structure, and relaxing or resizing it with learned potentials"}, "values": {"band_gap_eV": 2.61, "gap_type": "direct", "valence_top_at": "Γ", "conduction_bottom_at": "Γ", "least_direct_gap_eV": 2.61, "band_gap_with_spin_orbit_eV": 2.6}, "ground_state": {"method": "r²SCAN+rVV10", "program": "dft", "energy_above_hull_meV_per_atom": 2, "band_gap_eV": 1.7, "magnetic_order": "none"}, "notes_on_the_results": {"notes": ["The gap with spin–orbit coupling is HSE06's, less the 0.01 eV that the coupling takes from the gap in r²SCAN on this structure."]}, "run_times": {"this_property": ["HSE06 single point (6 atoms, 60 k-points): 9 s on 16 vCPUs (AMD EPYC).", "r²SCAN single point, 2 runs (6 atoms): 6 s (48 k-points) and 10 s (200 k-points) on 4 vCPUs (AMD EPYC).", "r²SCAN single point with band energies, 2 runs (6 atoms, 48 k-points): 7 s (bands at 4 k-points) and 16 s (bands at 63 k-points) on 4 vCPUs (AMD EPYC).", "r²SCAN+SOC single point with band energies (6 atoms, 48 k-points, with a search for the band edges over many further k-points): 11 s on 16 vCPUs (AMD EPYC).", "Together these used 7.9 vCPU-minutes.", "Of these, the runs added for a study of the band edges with spin–orbit coupling (methods run: r²SCAN, r²SCAN+SOC) used 5.5 vCPU-minutes.", "A calculation may also rest on runs that weren't added for it."]}}